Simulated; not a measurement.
{"property": "nucleation of a metal on a surface: a small cluster, flat against heaped", "metal": "Au", "atoms": 3, "substrate": "Ag(111)", "series": ["Au clusters on Ag(111), by the number of atoms", "Clusters of 3 atoms on Ag(111), by the metal", "Clusters of 3 Au atoms, by the substrate"], "slab": "The slab was cut from the bulk crystal, and its lowest 32 atoms are held. Its cell has 64 atoms.", "method": "Plane-wave PAW DFT, with a dipole correction, a 3×3 k-mesh and 0.15 eV of Gaussian smearing, from which the energies are extrapolated to none. r²SCAN+rVV10 (cutoff 450 eV) chose the structures. RPBE (420 eV) and PBEsol (420 eV) relaxed those again wherever they give a value, with no wider search. Each of these has its own lattice constant. In the DFT code each final energy had a search for lower electronic states with collinear spins, which doesn't try every magnetic order. There is no spin–orbit, zero-point or thermal term, and no vibrations were calculated. The free atom is in each method's lowest state, which needn't be the real atom's.", "search": "The learned potentials PET-MAD-S v1.6.0 and PET-OMat-S v1.0.0 (with D3) relaxed 200 random, grown and altered starts, and any that split or came within 4.3 Å of its periodic image was dropped. r²SCAN+rVV10 at 450 eV on a 2×2 k-mesh shifted off Γ began to relax 14 of their low structures, and went on with 7, of which 4 had the full settings. A potential also chose some of the relaxations' steps, but every structure here ends on DFT's own forces (at most 0.06 eV/Å, or 0.08 in the other relaxed methods).", "definitions": "A cluster is heaped if an atom sits on top of others, or stands over 1.2 Å above one and clearly further from the slab, so an upright one counts. Any other is called flat, and can be tilted, puckered or even three-dimensional. Either may be a saddle. One under which a bond of the slab has parted counts apart, as reacted. Reactions, alloying and defects weren't searched for. But for their difference, the energies are of the lower of flat and heaped, and a positive binding is a gain.", "known_errors": "This method missed our own marks against measurements. In r²SCAN+rVV10, dimers' binding on metals had a median error of 47% (0.09 eV; always guessing the measured median gives 34%), too strong in 6 of 14, with the right sign in 10 of 11 changes over 0.1 eV. Lone atoms' binding, nearly all on metals, had a median error of 26% (0.53 eV; always guessing the measured median gives 15%), too strong in 21 of 26, with the right sign in 48 of 62 changes over 0.1 eV. Whether the flat cluster of six is the lower gave the observed wetting in 50 of 59 pairs, and wrongly said 'wets' in 9 and 'does not wet' in 0, while guessing that metals alone are wetted gets 50. No nitride, silica or passivated face was among these. A search of twice the effort from another seed, on 25 random pairs of this sort, ended over 0.1 eV lower for 8 of 129 structures and as much higher for 1 (by at most 1.2 eV, or 11% of that one's binding against free atoms). It found 6 forms that the first hadn't, and missed 3. With a denser mesh (and a metal one layer thicker) or a wider sheet, the binding per atom of 12 clusters of four against free atoms moved by at most 0.09 eV (2%). Heaped less flat moved by at most 0.11 eV (10% of its mean size), but for one case whose new search missed the lowest heap, by 2.0 eV.", "energies_eV": {"heaped less flat, for the whole cluster (positive if flat is lower)": {"r²SCAN+rVV10": 0.88, "RPBE": 0.43, "PBEsol": 0.76}, "binding per atom, against lone adatoms": {"r²SCAN+rVV10": 0.17, "RPBE": 0.07, "PBEsol": 0.19}, "binding of the last atom, against a lone adatom": {"r²SCAN+rVV10": 0.38, "RPBE": 0.2, "PBEsol": 0.39}, "energy per atom over the bulk metal": {"r²SCAN+rVV10": 0.54, "RPBE": 0.26, "PBEsol": 0.56}, "binding per atom, against free atoms": {"r²SCAN+rVV10": 3.27, "RPBE": 2.2, "PBEsol": 3.17}}, "agreement_on_the_sign": {"heaped less flat, for the whole cluster (positive if flat is lower)": "all 3 methods agree", "binding per atom, against lone adatoms": "all 3 methods agree"}, "structures_in_r²SCAN+rVV10": {"surface_cell_ang": [[11.53, 0.0], [5.77, 9.99]], "flat": {"shape": "a line", "raised_atoms": 0, "distances_between_neighbours_ang": [2.69, 2.7], "each_atom's_nearest_in_the_slab_ang": ["Ag 2.77, Ag 2.80, Ag 2.81", "Ag 2.70, Ag 2.72, Ag 2.78", "Ag 2.70, Ag 2.72, Ag 2.78"], "heights_over_the_clean_slab's_highest_atom_but_H_ang": [2.16, 2.11, 2.11], "largest_move_of_a_slab_atom_but_H_ang": 0.11, "bader_charge_e": -0.67, "atoms'_Hirshfeld_moments_muB": [0.0, 0.0, 0.0], "moment_of_the_cell_muB": 0.0, "work_function_eV": 4.64, "binding_within_the_cluster_lifted_off_and_frozen_eV": 3.64, "binding_of_that_frozen_cluster_to_the_slab_eV": 6.18, "distance_to_its_periodic_image_ang": 6.1, "atoms_from_its_middle_ang": ["Au 0.00 -0.04 0.03", "Au 2.69 0.02 -0.02", "Au -2.69 0.02 -0.02"], "nearest_slab_atoms_ang": ["Ag 1.43 -0.92 -2.21", "Ag -1.43 -0.92 -2.21", "Ag 2.90 1.71 -2.13", "Ag -2.90 1.71 -2.14", "Ag 0.00 1.70 -2.12", "Ag -4.34 -0.86 -2.07", "Ag 4.35 -0.86 -2.07"]}, "heaped": {"shape": "planar", "raised_atoms": 1, "distances_between_neighbours_ang": [2.62, 2.62, 2.92], "each_atom's_nearest_in_the_slab_ang": ["Ag 2.69, Ag 2.72, Ag 2.75", "Ag 2.69, Ag 2.72, Ag 2.75", "Ag 4.43"], "heights_over_the_clean_slab's_highest_atom_but_H_ang": [2.1, 2.1, 4.28], "largest_move_of_a_slab_atom_but_H_ang": 0.08, "bader_charge_e": -0.52, "atoms'_Hirshfeld_moments_muB": [0.0, 0.0, 0.0], "moment_of_the_cell_muB": 0.0, "work_function_eV": 4.85, "binding_within_the_cluster_lifted_off_and_frozen_eV": 3.93, "binding_of_that_frozen_cluster_to_the_slab_eV": 5.01, "distance_to_its_periodic_image_ang": 8.6, "atoms_from_its_middle_ang": ["Au 1.46 0.00 -0.73", "Au -1.46 0.01 -0.73", "Au 0.00 0.00 1.45"], "nearest_slab_atoms_ang": ["Ag 2.94 -0.84 -2.81", "Ag -2.94 -0.84 -2.81", "Ag -1.47 1.71 -2.84", "Ag 1.46 1.71 -2.84", "Ag 0.00 -0.88 -2.89"]}}, "lone_adatom": {"binding_against_the_free_atom_eV": {"r²SCAN+rVV10": 3.1, "RPBE": 2.13, "PBEsol": 2.98}, "in_r²SCAN+rVV10": {"each_atom's_nearest_in_the_slab_ang": ["Ag 2.69, Ag 2.69, Ag 2.69"], "heights_over_the_clean_slab's_highest_atom_but_H_ang": [2.05], "largest_move_of_a_slab_atom_but_H_ang": 0.07, "bader_charge_e": -0.31, "atoms'_Hirshfeld_moments_muB": [0.0], "moment_of_the_cell_muB": 0.0, "work_function_eV": 4.52}}, "free_atom's_unpaired_electrons": {"r²SCAN+rVV10": 1.0, "RPBE": 1.0, "PBEsol": 1.0}, "bulk_metal_cohesive_energy_eV": {"r²SCAN+rVV10": 3.82, "RPBE": 2.46, "PBEsol": 3.73}, "clean_slab_in_r²SCAN+rVV10": {"work_function_eV": 4.53}, "other_runs": "Those of the lone adatom, the clean slab and the other references are in this pair's record of two atoms, and each smaller cluster's in its own.", "run_times": ["search for a cluster's structures on the learned potential PET-MAD-S v1.6.0 (67 atoms): 252 s on 8 vCPUs (AMD EPYC).", "search for a cluster's structures on the learned potential PET-OMat-S v1.0.0 (67 atoms): 236 s on 8 vCPUs (AMD EPYC).", "r²SCAN+rVV10 points of a first look at a cluster (first steps chosen on PET-MAD-S v1.6.0, corrected to them), in the DFT code, 7 runs (67 atoms): 111 to 348 s each on 8 vCPUs (AMD EPYC, AMD EPYC 9755, Intel Xeon).", "r²SCAN+rVV10 points of a first look at a cluster (first steps chosen on PET-OMat-S v1.0.0, corrected to them), in the DFT code, 7 runs (67 atoms): 98 to 185 s each on 8 vCPUs (AMD EPYC, AMD EPYC 9755, Intel Xeon).", "r²SCAN+rVV10 points that relax a cluster, with the search for lower states (first steps chosen on PET-OMat-S v1.0.0, corrected to them), in the DFT code, 4 runs (67 atoms): 452 to 652 s each on 16 vCPUs (AMD EPYC, Intel Xeon).", "RPBE points that relax a cluster, with the search for lower states (first steps chosen on PET-OMat-S v1.0.0, corrected to them), in the DFT code, 2 runs (67 atoms): 348 to 439 s each on 16 vCPUs (AMD EPYC, Intel Xeon).", "PBEsol points that relax a cluster, with the search for lower states (first steps chosen on PET-OMat-S v1.0.0, corrected to them), in the DFT code, 2 runs (67 atoms): 285 to 808 s each on 16 vCPUs (Intel Xeon).", "r²SCAN+rVV10 single points of a cluster lifted off its slab, with the search for lower states, in the DFT code, 2 runs (3 atoms): 35 to 41 s each on 8 vCPUs (AMD EPYC 9755)."]}